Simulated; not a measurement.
{"material": "P6/mmm ThIr₅(10-10) on F-43m AlAs(110)", "family": "metals on semiconductors and insulators", "design": {"substrate": "AlAs", "film": "ThIr5", "fit": 1}, "method": "One abrupt interface between two stoichiometric slabs in vacuum, at 0 K, with the film strained to the substrate. Indices are on the axes of each space group's standard setting. Each crystal was relaxed beforehand in r²SCAN+rVV10 in VASP. The learned potential PET-MAD ranked its faces and endings, and with D3 chose the arrangement, and but for magnetic metals and some other magnets set the film's thinning and inner displacements and each slab's far face, which DFT holds as they are. r²SCAN+rVV10 in our DFT code (PAW, 480 eV, dipole correction) relaxed up to 6 Å on each side of the interface, and the same atoms of each slab alone, for up to three pairs of endings. The values are those of the pair with the highest work of separation less the cost of its two cuts, which is the potential's less what the bare slabs gain in DFT. Band edges are those of the unstrained bulk crystals in HSE06, plus any spin–orbit shift from r²SCAN in VASP, lined up by the atoms' potentials in each slab's middle, and followed to the interface along any field there.", "check_against_measurements": {"summary": "The barriers were compared with published measurements on 249 pairs, whatever face was measured and with a pair's two barriers related by its measured gap, and were 0.45 eV off for electrons and 0.53 for holes (root mean square), with the largest misses on wide gaps. Their differences between two substrates under one metal beat predicting none, though for electrons only narrowly without the gaps of over 5 eV, but those between two metals on one substrate didn't: they were 0.44 eV off against 0.38, though 70% of those measured at 0.2 eV or more had the right sign. The works were compared with those of 62 pairs, mostly from liquid drops on ceramics or glass and then raised by 28% (the median by which the solid metals' calculated surface energies exceed their liquids' measured surface tensions), and were 0.76 J/m² too high on average, most of all on nitrides, SiC and diamond, and their differences were worse than predicting none (1.04 against 0.54 J/m²). The dipole is unchecked. Where two metals' barriers were calculated to differ by 0.65 eV or more, the measured difference was typically a third of that, so a ranking of metals is the calculation's, and may not hold in real contacts. The 25 electron barriers that were calculated at 0.6 eV or less, with 1.5 eV or more for holes, were 0.5 eV too low on average. About a fifth of the library was added after this comparison: most of its magnets, ordered alloys and semimetals, every crystal of over 24 atoms, and those with Pr, Nd or a noble gas. Eleven electron barriers with those metals, seven of them Cr's, were then 0.77 eV off, or 0.43 without Cr on BN, which was 2.2 eV too low. Three more were stopped unfinished.", "properties": {"electron barrier": {"bar": "missed, with an error in a change of substrate of 0.63 eV, against a bar of 0.40 and 1.31 for predicting no change", "least_change_taken_as_resolved": "0.65 eV"}, "hole barrier": {"bar": "missed, with an error in a change of substrate of 0.80 eV, against a bar of 0.40 and 1.71 for predicting no change", "least_change_taken_as_resolved": "0.8 eV"}}, "failed": {"a barrier's change between two metals on one substrate": "an error of 0.44 eV, against a bar of 0.40 and 0.38 for predicting no change", "work of separation": "an error in a change of 1.04 J/m², against a bar of 0.45 and 0.54 for predicting no change"}}, "known_limit": "Against measurements of liquid metals on crystals with a gap, this method's works of separation did worse than predicting no change. They are those of ideal, clean faces, and can be many times the measured ones, above all on diamond, SiC and nitrides. Our DFT code often warns that a k-mesh, which is shifted off Γ, lacks the crystal's symmetry. For 107 bulk crystals with that warning, the HSE06 gaps were within 0.1 eV of VASP's. Its effect on the slabs is untested.", "warnings": ["Nothing tests how far the two crystals would react in time, or whether this interface could be grown. Other faces, endings or oxygen contents can give very different values."], "caution": "Some of these results are doubtful; see the notes after them.", "substrate": {"formula": "AlAs", "space_group": "F-43m", "lattice_lengths_A": [5.667, 5.667, 5.667], "face": "(110)", "cells_in_the_ending": 1, "outer_planes_before_relaxing": "AlAs, AlAs at 2.0 Å", "on_the_relaxed_bare_face": "each element's outermost atom lies at a depth of 0.0 Å for As and 0.7 Å for Al", "hse06_gap_eV": 1.98, "r2scan_rvv10_gap_without_spin_orbit_coupling_eV": 1.76, "spin_orbit_coupling_included": true, "bare_ionisation_energy_eV": 5.74, "bare_electron_affinity_eV": 3.76}, "film": {"formula": "ThIr5", "space_group": "P6/mmm", "lattice_lengths_A": [5.281, 5.281, 4.333], "face": "(10-10)", "cells_in_the_ending": 1, "outer_planes_before_relaxing": "Ir, Ir₂ at 0.8 Å, Ir at 1.5 Å", "on_the_relaxed_bare_face": "each element's outermost atom lies at a depth of 0.0 Å for Ir and 2.8 Å for Th", "note": "The lattice lengths are the unstrained crystal's, and the bare levels the strained film's.", "bare_work_function_eV": 5.59}, "fit": "4 cells of ThIr₅(10-10) on 4 of AlAs(110), with [1-213] along [1-1-2], in 90.8 Å² and 144 atoms; the film is strained by +2.1% and −2.8% in the plane and +0.4% along its normal", "values": {"electron_barrier_eV": 0.79, "hole_barrier_eV": 1.19, "work_of_separation_J_per_m2": 2.46, "shortest_distance_across_A": 2.38, "interface_dipole_eV": 1.04}, "standard_errors": {"work_of_separation_J_per_m2": 0.01, "electron_barrier_eV": 0.06, "hole_barrier_eV": 0.06, "interface_dipole_eV": 1.11, "shortest_distance_across_A": 0.01}, "definitions": {"electron_barrier_eV": "The substrate's conduction edge less the Fermi level.", "hole_barrier_eV": "The Fermi level less the substrate's valence edge.", "work_of_separation_J_per_m2": "The energy to part the interface into two relaxed slabs, with the film still strained.", "shortest_distance_across_A": "The shortest distance between an atom of the substrate and one of the film.", "interface_dipole_eV": "How far joining raises the film's levels against the substrate's, from where a common vacuum level puts them.", "standard_errors": "Rough allowances for tied endings, a field in a slab, charge in r²SCAN's bands or a semimetal's gap on the k-mesh. They aren't statistical, and leave out the method's own error."}, "search": ["the learned potential PET-MAD, with D3's dispersion, relaxed 32 placings of 2 pairs of endings, and has a work of separation of 2.87 J/m² for this one", "AlAs ends, before relaxing and in one cell of its face, in AlAs, AlAs at 2.0 Å", "ThIr₅ ends, before relaxing and in one cell of its face, in Ir, Ir₂ at 0.8 Å, Ir at 1.5 Å"], "other_endings": ["in the same DFT with ThIr₅ ending in ThIr, Ir at 1.5 Å, Ir₂ at 2.3 Å, which ranks 0.00 J/m² behind: electron barrier 0.91 eV, hole barrier 1.06 eV, dipole −1.18 eV and work of separation 2.44 J/m², with a bare work function of 3.50 eV for ThIr₅ and Ir–Al nearest across (its joined cell's furthest atom, of Al, moved 1.03 Å)", "another pair of endings ties with the first, in this ranking or in the potential's alone, so its values could have come first"], "bonding": "shortest distance across 2.38 Å (Ir–As, the film's atom first); contacts within 1.17 times their covalent radii and 0.7 Å of both atoms' shortest: Ir–As 16.5 per nm² at 2.38–2.91 Å, Ir–Al 19.8 per nm² at 2.47–2.96 Å", "structure": {"cell_A": [[4.007, 5.667, 0.0], [-12.022, 5.667, 0.0], [0.0, 0.0, 43.2]], "symbols": "Al As Al As Al As Al As Al As Al As Al As Al As Al As Al As Al As Al As Al As Al As Al As Al As Al As Al As Al As Al As Al As Al As Al As Al As Al As Al As Al As Al As Al As Al As Al As Al As Al As Al As Al As Al As Th Ir Ir Ir Ir Ir Th Ir Ir Ir Ir Ir Th Ir Ir Ir Ir Ir Th Ir Ir Ir Ir Ir Th Ir Ir Ir Ir Ir Th Ir Ir Ir Ir Ir Th Ir Ir Ir Ir Ir Th Ir Ir Ir Ir Ir Th Ir Ir Ir Ir Ir Th Ir Ir Ir Ir Ir Th Ir Ir Ir Ir Ir Th Ir Ir Ir Ir Ir", "substrate_atoms": 72, "positions_from_the_learned_potential_A": [[-8.02, 5.24, 7.44], [-6.01, 9.75, 6.76], [-6.01, 8.52, 8.88], [-8.02, 7.09, 8.99], [-8.01, 5.65, 10.99], [-6.01, 9.89, 10.95], [-6.01, 8.5, 12.98], [-8.01, 7.08, 12.98], [-8.01, 5.67, 14.98], [-6.01, 9.92, 14.98], [-6.01, 8.5, 16.98], [-8.01, 7.08, 16.98], [-8.03, 5.61, 18.95], [-6.06, 9.92, 18.96], [-6.05, 8.33, 20.8], [-8.05, 6.9, 20.99], [-8.25, 6.44, 23.45], [-6.23, 9.26, 23.05], [-4.01, 5.24, 7.44], [-6.01, 4.08, 6.76], [-6.01, 2.85, 8.88], [-4.01, 7.09, 8.99], [-4.01, 5.65, 10.99], [-6.01, 4.22, 10.95], [-2.0, 8.5, 12.98], [-4.01, 7.08, 12.98], [-4.01, 5.67, 14.98], [-6.01, 4.25, 14.98], [-6.01, 2.83, 16.98], [-4.01, 7.08, 16.98], [-3.91, 5.76, 19.04], [-5.94, 4.37, 18.94], [-5.9, 3.07, 20.98], [-3.86, 7.26, 21.04], [-3.31, 7.33, 23.52], [-5.44, 4.74, 22.99], [-8.02, 10.91, 7.44], [2.0, 4.08, 6.76], [2.0, 2.85, 8.88], [-0.0, 1.43, 8.99], [-8.01, 11.32, 10.99], [2.0, 4.22, 10.95], [2.0, 2.83, 12.98], [-0.0, 1.42, 12.98], [-0.0, 0.0, 14.98], [2.0, 4.25, 14.98], [2.0, 2.83, 16.98], [0.0, 1.42, 16.98], [3.93, 5.64, 18.98], [1.96, 4.2, 18.99], [-10.08, 8.27, 20.84], [-0.1, 1.29, 21.03], [3.33, 5.99, 23.28], [2.11, 3.88, 22.87], [-0.0, 5.24, 7.44], [-2.01, 4.08, 6.76], [-2.0, 2.85, 8.88], [-0.0, 7.09, 8.99], [0.0, 5.65, 10.99], [-2.0, 4.22, 10.95], [-2.0, 2.83, 12.98], [0.0, 7.08, 12.98], [-0.0, 5.67, 14.98], [-2.0, 4.25, 14.98], [-2.0, 2.83, 16.98], [0.0, 7.08, 16.98], [-0.02, 5.61, 18.9], [-2.01, 4.24, 19.04], [-2.03, 2.76, 21.01], [-0.07, 7.11, 20.8], [-0.21, 6.13, 22.97], [-2.36, 3.31, 23.54], [-10.56, 5.56, 36.25], [-8.92, 8.3, 36.44], [2.94, 4.84, 35.03], [-0.19, 1.69, 34.43], [-9.7, 8.07, 33.97], [-10.62, 5.54, 33.38], [-8.09, 6.27, 31.87], [0.74, 1.95, 31.92], [-10.6, 5.55, 30.39], [-9.72, 8.06, 29.83], [-0.2, 1.69, 29.43], [-8.1, 6.28, 28.8], [-10.64, 5.48, 27.37], [-8.79, 8.41, 27.31], [2.98, 4.9, 25.69], [-0.11, 1.69, 25.33], [-9.75, 8.1, 24.81], [-10.49, 5.61, 24.33], [-4.55, 2.73, 36.25], [-2.91, 5.46, 36.44], [-3.07, 7.67, 35.03], [-6.21, 4.52, 34.43], [-3.69, 5.23, 33.97], [-4.61, 2.71, 33.38], [-2.08, 3.44, 31.87], [-5.27, 4.79, 31.92], [-4.59, 2.71, 30.39], [-3.71, 5.23, 29.83], [-6.21, 4.53, 29.43], [-2.06, 3.41, 28.78], [-4.54, 2.73, 27.34], [-2.82, 5.49, 27.35], [-3.0, 7.67, 25.96], [-6.23, 4.53, 25.37], [-3.68, 5.1, 24.7], [-4.88, 2.6, 24.19], [0.46, 4.14, 36.25], [-1.9, 1.21, 36.44], [-2.07, 3.42, 35.03], [-1.2, 5.94, 34.43], [1.32, 6.65, 33.97], [0.4, 4.12, 33.38], [2.93, 4.85, 31.87], [-0.26, 6.2, 31.92], [0.42, 4.13, 30.39], [1.3, 6.64, 29.83], [-1.2, 5.94, 29.43], [2.94, 4.84, 28.94], [0.54, 4.24, 27.35], [-1.71, 1.18, 27.34], [-1.95, 3.46, 25.97], [-1.18, 5.95, 25.35], [1.33, 6.8, 24.77], [0.18, 4.07, 24.26], [-5.55, 6.98, 36.25], [-7.92, 4.05, 36.44], [-8.08, 6.26, 35.03], [-7.21, 8.77, 34.43], [-4.69, 9.48, 33.97], [-5.61, 6.96, 33.38], [-3.08, 7.69, 31.87], [-6.27, 9.04, 31.92], [-5.59, 6.96, 30.39], [-4.71, 9.48, 29.83], [-7.22, 8.78, 29.43], [-3.09, 7.67, 28.83], [-5.58, 7.01, 27.31], [-7.81, 4.09, 27.37], [-8.12, 6.25, 25.9], [-7.21, 8.76, 25.28], [-4.62, 9.35, 24.79], [-5.77, 6.88, 24.22]], "relaxed_positions_A": [[-8.02, 5.24, 7.44], [-6.01, 9.75, 6.76], [-6.01, 8.52, 8.88], [-8.02, 7.09, 8.99], [-8.01, 5.65, 10.99], [-6.01, 9.89, 10.95], [-6.01, 8.5, 12.98], [-8.01, 7.08, 12.98], [-8.01, 5.67, 14.98], [-6.01, 9.92, 14.98], [-6.01, 8.5, 16.98], [-8.01, 7.08, 16.98], [-8.03, 5.61, 18.97], [-6.06, 9.91, 18.97], [-6.05, 8.33, 20.83], [-8.03, 6.88, 21.05], [-8.14, 6.42, 23.56], [-6.22, 9.25, 23.07], [-4.01, 5.24, 7.44], [-6.01, 4.08, 6.76], [-6.01, 2.85, 8.88], [-4.01, 7.09, 8.99], [-4.01, 5.65, 10.99], [-6.01, 4.22, 10.95], [-2.0, 8.5, 12.98], [-4.01, 7.08, 12.98], [-4.01, 5.67, 14.98], [-6.01, 4.25, 14.98], [-6.01, 2.83, 16.98], [-4.01, 7.08, 16.98], [-3.91, 5.79, 19.06], [-5.93, 4.39, 18.92], [-5.9, 3.11, 20.96], [-3.83, 7.29, 21.06], [-3.25, 7.36, 23.57], [-5.34, 4.72, 22.97], [-8.02, 10.91, 7.44], [2.0, 4.08, 6.76], [2.0, 2.85, 8.88], [-0.0, 1.43, 8.99], [-8.01, 11.32, 10.99], [2.0, 4.22, 10.95], [2.0, 2.83, 12.98], [0.0, 1.42, 12.98], [0.0, 0.0, 14.98], [2.0, 4.25, 14.98], [2.0, 2.83, 16.98], [0.0, 1.42, 16.98], [3.93, 5.63, 18.98], [1.97, 4.18, 19.0], [-10.07, 8.25, 20.87], [-0.11, 1.28, 21.03], [3.39, 5.96, 23.3], [2.14, 3.87, 22.91], [-0.0, 5.24, 7.44], [-2.01, 4.08, 6.76], [-2.0, 2.85, 8.88], [-0.0, 7.09, 8.99], [0.0, 5.65, 10.99], [-2.0, 4.22, 10.95], [-2.0, 2.83, 12.98], [0.0, 7.08, 12.98], [0.0, 5.67, 14.98], [-2.0, 4.25, 14.98], [-2.0, 2.83, 16.98], [0.0, 7.08, 16.98], [-0.0, 5.61, 18.92], [-2.01, 4.25, 19.04], [-2.02, 2.77, 21.01], [-0.06, 7.14, 20.8], [-0.2, 6.17, 22.99], [-2.19, 3.39, 23.56], [-10.57, 5.55, 36.32], [-8.93, 8.29, 36.51], [2.93, 4.83, 35.1], [-0.2, 1.68, 34.5], [-9.71, 8.06, 34.03], [-10.63, 5.53, 33.45], [-8.1, 6.26, 31.93], [0.73, 1.95, 31.98], [-10.61, 5.54, 30.45], [-9.73, 8.05, 29.9], [-0.21, 1.69, 29.49], [-8.11, 6.27, 28.86], [-10.67, 5.39, 27.38], [-8.76, 8.43, 27.37], [2.9, 4.87, 25.74], [-0.11, 1.64, 25.33], [-9.76, 8.08, 24.86], [-10.44, 5.59, 24.34], [-4.56, 2.72, 36.32], [-2.91, 5.46, 36.51], [-3.08, 7.67, 35.1], [-6.21, 4.51, 34.5], [-3.7, 5.23, 34.03], [-4.61, 2.7, 33.45], [-2.09, 3.43, 31.93], [-5.28, 4.78, 31.98], [-4.6, 2.7, 30.45], [-3.71, 5.22, 29.9], [-6.22, 4.52, 29.49], [-2.06, 3.41, 28.84], [-4.53, 2.76, 27.4], [-2.78, 5.48, 27.39], [-2.92, 7.72, 26.04], [-6.29, 4.59, 25.28], [-3.63, 5.1, 24.77], [-4.9, 2.59, 24.25], [0.45, 4.13, 36.32], [-1.91, 1.21, 36.51], [-2.08, 3.42, 35.1], [-1.2, 5.93, 34.5], [1.31, 6.64, 34.03], [0.4, 4.12, 33.45], [2.92, 4.84, 31.93], [-0.27, 6.2, 31.98], [0.41, 4.12, 30.45], [1.29, 6.64, 29.9], [-1.21, 5.94, 29.49], [2.95, 4.85, 29.02], [0.55, 4.24, 27.4], [-1.64, 1.2, 27.38], [-1.91, 3.45, 26.02], [-1.17, 5.94, 25.41], [1.34, 6.82, 24.81], [0.15, 4.06, 24.21], [-5.56, 6.97, 36.32], [-7.92, 4.04, 36.51], [-8.09, 6.25, 35.1], [-7.22, 8.76, 34.5], [-4.7, 9.48, 34.03], [-5.62, 6.95, 33.45], [-3.09, 7.68, 31.93], [-6.28, 9.03, 31.98], [-5.6, 6.95, 30.45], [-4.72, 9.47, 29.9], [-7.22, 8.77, 29.49], [-3.12, 7.65, 28.88], [-5.61, 6.95, 27.29], [-7.76, 4.07, 27.42], [-8.23, 6.24, 26.05], [-7.25, 8.68, 25.26], [-4.62, 9.35, 24.87], [-5.64, 6.91, 24.19]], "largest_force_eV_per_A": 0.024}, "notes_on_the_results": {"warnings": ["The joined cell has rearranged, moving an atom of Al in AlAs by 1.9 Å, and another search could end elsewhere.", "The crystals have begun to react or mix, and the values include that. These atoms have lost at least half of their shortest bonds to their own crystal, and are bonded to the other: 3 Al of AlAs (from As to Ir) and 3 As of AlAs (from Al to Ir)."]}, "run_times": ["structure search with the learned potential PET-MAD and D3 (144 atoms): 314 s on 16 vCPUs (AMD EPYC).", "r²SCAN+rVV10 potentials and edges of a bulk crystal in our DFT code (2 atoms): 4 s on 16 vCPUs (AMD EPYC).", "HSE06 band edges of a bulk crystal in our DFT code (2 atoms): 6 s on 16 vCPUs (AMD EPYC).", "r²SCAN+rVV10 relaxation of a slab in our DFT code, 6 runs (72 to 144 atoms): 30 to 1,297 s each on 16 vCPUs (Intel Xeon).", "r²SCAN+rVV10 single point of a slab in our DFT code, 2 runs (144 atoms): 323 to 656 s each on 60 vCPUs (Intel Xeon).", "r²SCAN+rVV10 single point of a slab in our DFT code, 3 runs (72 atoms): 124 to 346 s each on 16 vCPUs (AMD EPYC, Intel Xeon)."]}